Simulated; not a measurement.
{"formula": "LiLuF4", "space_group": "I4_1/a", "property": "the elastic constants, and the bulk, shear and Young's moduli", "method": {"name": "small strains, starting from the crystal as relaxed in r²SCAN+rVV10", "program": "our DFT code", "run_in": "r²SCAN+rVV10", "as_run": ["Our DFT code strained the relaxed crystal, in r²SCAN+rVV10."], "in_general": "The cell is strained slightly along each independent direction, its atoms are relaxed, and the elastic constants are read from the stresses, in the ground state's own method and magnetic order. The moduli are Hill's means for a dense polycrystal at 0 K. They say how a perfect crystal gives at first, and nothing of when it yields or breaks. Our DFT code, VASP or ABINIT gives the forces and stresses, and our own scripts fit the constants to them. Outside our DFT code they also relax the atoms, and they correct VASP's stress for its cutoff."}, "notes": ["Our DFT code strained the relaxed crystal, in r²SCAN+rVV10."], "values": {"bulk_modulus_in_GPa": 97, "shear_modulus_in_GPa": 35, "Young's_modulus_in_GPa": 94}, "structure": {"origin_choice": 2, "cell": {"a": 5.084, "c": 10.479}, "sites": [["Li", "4a", 0, 0.25, 0.125], ["Lu", "4b", 0, 0.25, 0.625], ["F", "16f", 0.1662, 0.0318, 0.794]], "relaxed_in": "r²SCAN+rVV10", "starting_structure": "a guess, made by putting other elements into another crystal's structure, and relaxing or resizing it with learned potentials"}, "notes_on_the_results": {"notes": ["Elastic constants in GPa (atoms relaxed under strains of about 1%, x along a and y in the plane of a and b): C₁₁ = 142, C₁₂ = 62.8, C₁₃ = 71.1, C₃₃ = 189, C₄₄ = 43.2, C₆₆ = 21.0, C₁₆ = 14.1.", "A polycrystal, by Hill's mean: bulk modulus 96.8 GPa, shear modulus 34.9 GPa, Young's modulus 93.6 GPa, Poisson's ratio 0.34."]}, "run_times": {"this_calculation": ["Our DFT code, r²SCAN+rVV10 relaxation in a fixed cell for the elastic constants, 5 runs (12 atoms, 128 k-points): from 4 s (1 step) to 18 s (4 steps) on 16 vCPUs, summing to 62 s."]}}